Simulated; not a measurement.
{"formula": "Hf8Pd3Ag", "space_group": "P4/mmm", "property": "Bader charges", "method": {"name": "r²SCAN, with Bader's analysis of the density", "program": "our DFT code", "known_error": "In our tests on over 100 crystals, our DFT code's and VASP's mean charges of an element differed by 0.01 e in the median, and by about 0.3 e at most, in perchlorates, where our DFT code's match a calculation with all the electrons."}, "notes": ["A Bader charge is not an oxidation state: in a salt it's usually smaller, and in an alloy it also counts how the atoms share the space.", "Our own script averages the atoms' charges, and gives any maximum of the density on a bond between two like atoms of a non-metal or metalloid to those atoms.", "Electrons between the atoms, as in an electride, count as an atom's unless the density has a maximum there.", "The values leave out spin–orbit coupling."], "caution": "Some of these results are doubtful; see the notes after them.", "structure": {"cell": {"a": 3.255, "c": 22.181}, "sites": [["Hf", "2g", 0, 0, 0.1678], ["Hf", "2g", 0, 0, 0.323], ["Hf", "2h", 0.5, 0.5, 0.0777], ["Hf", "2h", 0.5, 0.5, 0.4134], ["Pd", "1a", 0, 0, 0], ["Pd", "2h", 0.5, 0.5, 0.2459], ["Ag", "1b", 0, 0, 0.5]], "relaxed_in": "r²SCAN", "starting_structure": "a guess, made by putting other elements into another crystal's structure, and relaxing or resizing it with learned potentials"}, "values": {"mean_charges_e": {"Hf": null, "Pd": -1.51, "Ag": -1.16}, "mean_basin_volumes_Å3": {"Hf": 17.5, "Pd": 22.3, "Ag": 23.2}, "electrons_outside_the_atoms_per_formula_unit": null}, "ground_state": {"method": "r²SCAN", "program": "our DFT code", "energy_above_hull_meV_per_atom": 2, "magnetic_order": "none"}, "notes_on_the_results": {"notes": ["The density has maxima away from the nuclei, whose 1.00 electrons per formula unit belong to no atom.", "Some are so faint that a small change of the density could remove them. Hf has +0.83 e with them and about +0.71 without, so its charge is not settled."]}, "run_times": {"this_property": ["Our DFT code, r²SCAN single point with Bader charges (12 atoms, 484 k-points): 70 s on 4 vCPUs (AMD EPYC)."]}}